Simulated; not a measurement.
{"series": "Adsorption of CF4 on H-ended (100) faces", "what_changes": "the semiconductor", "about": "These values are gathered from the members' own records, and the series may have further members that aren't given here. A pair of members is compared in the methods that have both. The methods disagree on it if two put it in opposite orders, each by more than any stated margin, and it's otherwise too close to tell if one is within that margin. Signs are counted likewise. A percentage is null where the mean size is within the margin. Agreement between methods doesn't show that they're right.", "quantities": [{"quantity": "adsorption energy, in eV", "methods_and_checks": ["Plane-wave PAW DFT, with one adsorbate in a periodic slab's cell. A learned potential proposed the poses, r²SCAN+rVV10 relaxed the best, and the other functionals took its lowest structure, which they relaxed again on metals and left as it was elsewhere, so another form may be lower in them. Each value is for the lowest structure found in which the adsorbate stays whole, counted from the clean slab and the free adsorbate, and is negative for binding. A member that reacted in every start, or in effect in its lowest structure, is missing. Reactions weren't searched for and no barrier was calculated, so a member with no remark on a lower product may be only metastable too. Members can also differ in their cell, as each one's coverage shows, and unlike surfaces in their slab's thickness and in how fully they're ended."], "members": [{"member": "Si(100)-(2×1), with one H on each dimer atom", "note": "0.8 per nm²; no bond to the surface; its class is unchecked against measurements", "r²SCAN+rVV10": -0.18, "rev-vdW-DF2": -0.14, "RPBE-D3": -0.09, "HSE06-D3": -0.14, "ωB97M-V": -0.2}, {"member": "Si₀.₅Ge₀.₅(100)-(2×1), with one H on each dimer atom", "note": "0.8 per nm²; no bond to the surface; its class is unchecked against measurements", "r²SCAN+rVV10": -0.19, "rev-vdW-DF2": -0.15, "RPBE-D3": -0.11, "HSE06-D3": -0.15, "ωB97M-V": -0.21}, {"member": "Ge(100)-(2×1), with one H on each dimer atom", "note": "0.8 per nm²; no bond to the surface; its class is unchecked against measurements", "r²SCAN+rVV10": -0.19, "rev-vdW-DF2": -0.14, "RPBE-D3": -0.1, "HSE06-D3": -0.15, "ωB97M-V": -0.21}], "agreement": {"margin": 0.05, "all methods": {"on_each_member's_sign": {"agree": 3, "disagree": 0}, "on_each_pair's_order": {"agree": 0, "disagree": 0, "too_close_to_tell": 3}}, "rev-vdW-DF2 against r²SCAN+rVV10": {"on_each_member's_sign": {"agree": 3, "disagree": 0}, "on_each_pair's_order": {"agree": 0, "disagree": 0, "too_close_to_tell": 3}, "mean_difference": 0.0433, "mean_absolute_difference_as_percent_of_the_mean_size": 23.2, "mean_absolute_difference_in_changes_between_members_as_percent_of_their_mean_size": null}, "RPBE-D3 against r²SCAN+rVV10": {"on_each_member's_sign": {"agree": 3, "disagree": 0}, "on_each_pair's_order": {"agree": 0, "disagree": 0, "too_close_to_tell": 3}, "mean_difference": 0.0867, "mean_absolute_difference_as_percent_of_the_mean_size": 46.4, "mean_absolute_difference_in_changes_between_members_as_percent_of_their_mean_size": null}, "HSE06-D3 against r²SCAN+rVV10": {"on_each_member's_sign": {"agree": 3, "disagree": 0}, "on_each_pair's_order": {"agree": 0, "disagree": 0, "too_close_to_tell": 3}, "mean_difference": 0.04, "mean_absolute_difference_as_percent_of_the_mean_size": 21.4, "mean_absolute_difference_in_changes_between_members_as_percent_of_their_mean_size": null}, "ωB97M-V against r²SCAN+rVV10": {"on_each_member's_sign": {"agree": 3, "disagree": 0}, "on_each_pair's_order": {"agree": 0, "disagree": 0, "too_close_to_tell": 3}, "mean_difference": -0.02, "mean_absolute_difference_as_percent_of_the_mean_size": 10.7, "mean_absolute_difference_in_changes_between_members_as_percent_of_their_mean_size": null}}}]}